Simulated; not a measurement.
{"material": "amorphous Al₅₁Y₂₉Si₂₀ oxide", "family": "silicate, aluminate and oxynitride glasses", "design": {"Al": 51, "Mg": 0, "Sr": 0, "La": 0, "Y": 29, "Sc": 0, "Ta": 0, "Ti": 0, "nitrogen": 0}, "nominal_atomic_percent": {"Al": 19.61, "Y": 11.15, "Si": 7.69, "O": 61.54}, "method": "One small cell of this glass, which a learned potential quenched from the melt. r²SCAN in the DFT code relaxed the atoms without spin, in a cell whose volume the potential had set, and HSE06 was run on the result. A gap lies between a cell's highest filled and lowest empty levels at Γ, so tail and defect states count. The formation energy is from the elements' crystals and O₂ and N₂ molecules, with no correction. The quench is many orders of magnitude faster than any real melt's, and the glass has no hydrogen or pores, so a deposited film may be denser or lighter. This composition may crystallise or unmix when it is really melted.", "check_against_measurements": "None of these values has been checked against measurements.", "atoms_in_the_cell": {"Al": 15, "O": 48, "Si": 6, "Y": 9}, "shows_crystalline_order": false, "formation_energy_ev_per_atom": -3.296, "r2scan_gap_ev": 4.476, "hse06_gap_ev": 5.532, "relaxation": {"converged": true, "steps": 8, "energy_change_ev": -0.072, "largest_force_left_ev_per_angstrom": 0.04}, "structure_from_the_learned_potential": {"cubic_cell_side_angstrom": 10.018, "positions_angstrom": {"Al": [[5.372, 0.853, 9.782], [3.036, 1.565, 2.019], [9.353, 6.63, 8.228], [9.333, 4.23, 0.309], [3.504, 4.885, 1.96], [1.548, 8.22, 6.189], [8.129, 9.336, 8.96], [8.729, 2.005, 8.019], [1.832, 0.145, 3.714], [3.565, 6.773, 9.185], [3.742, 2.772, 4.552], [6.338, 3.697, 0.89], [3.749, 8.852, 1.497], [9.543, 3.48, 3.699], [3.581, 5.837, 5.758]], "O": [[9.561, 9.419, 9.969], [4.96, 6.644, 4.973], [7.849, 7.631, 8.404], [1.417, 0.442, 1.941], [8.23, 4.164, 4.817], [0.891, 4.055, 9.331], [3.133, 5.295, 0.087], [7.464, 2.993, 7.22], [9.401, 1.721, 3.742], [7.343, 6.693, 3.004], [9.003, 8.758, 2.463], [3.892, 4.338, 3.595], [3.983, 0.482, 0.832], [2.817, 9.2, 6.882], [9.16, 5.098, 7.228], [0.874, 4.41, 4.507], [3.9, 1.509, 5.956], [4.593, 1.744, 2.986], [0.859, 9.371, 4.966], [8.944, 2.415, 9.716], [5.275, 7.096, 9.214], [6.819, 9.901, 10.002], [2.098, 5.951, 2.516], [6.876, 2.86, 2.405], [0.549, 7.506, 7.387], [2.805, 3.183, 1.211], [9.921, 6.725, 3.667], [8.239, 0.361, 7.561], [4.755, 0.725, 8.133], [2.771, 7.944, 0.301], [5.302, 9.171, 6.134], [3.044, 3.167, 8.431], [5.331, 5.03, 1.599], [3.597, 6.408, 7.434], [2.347, 1.857, 3.794], [5.246, 8.049, 1.884], [7.95, 8.289, 4.924], [5.73, 2.908, 4.835], [6.537, 5.218, 6.495], [3.259, 9.148, 3.23], [9.654, 3.746, 1.976], [5.63, 2.621, 9.723], [2.069, 6.658, 5.16], [6.812, 0.572, 3.933], [9.658, 6.258, 9.963], [10.003, 2.189, 6.802], [7.588, 4.743, 0.259], [3.404, 4.065, 5.992]], "Si": [[8.564, 7.635, 3.567], [4.118, 0.101, 6.756], [2.437, 3.839, 9.745], [6.098, 1.946, 3.534], [7.917, 4.361, 6.428], [1.266, 5.88, 3.905]], "Y": [[6.098, 4.998, 3.923], [5.917, 7.251, 7.144], [8.834, 0.368, 5.343], [1.291, 3.79, 6.932], [5.543, 8.637, 3.965], [6.727, 6.841, 0.738], [5.037, 2.947, 7.391], [0.631, 7.902, 1.015], [9.269, 1.065, 1.536]]}}, "structure_relaxed_by_dft": {"cubic_cell_side_angstrom": 10.018, "positions_angstrom": {"Al": [[5.347, 0.844, 9.784], [3.045, 1.55, 2.022], [9.34, 6.642, 8.228], [9.329, 4.23, 0.321], [3.514, 4.873, 1.961], [1.531, 8.224, 6.183], [8.094, 9.35, 8.95], [8.725, 2.017, 8.024], [1.802, 0.158, 3.715], [3.562, 6.773, 9.196], [3.749, 2.766, 4.534], [6.35, 3.695, 0.893], [3.741, 8.845, 1.506], [9.571, 3.455, 3.718], [3.573, 5.836, 5.77]], "O": [[9.523, 9.454, 9.953], [4.948, 6.639, 4.98], [7.834, 7.631, 8.409], [1.4, 0.43, 1.939], [8.262, 4.14, 4.831], [0.897, 4.057, 9.344], [3.141, 5.29, 0.1], [7.444, 3.011, 7.242], [9.433, 1.699, 3.768], [7.343, 6.693, 3.008], [8.977, 8.753, 2.454], [3.934, 4.316, 3.575], [3.969, 0.473, 0.837], [2.822, 9.187, 6.848], [9.161, 5.093, 7.251], [0.886, 4.411, 4.511], [3.93, 1.481, 5.924], [4.605, 1.735, 2.989], [0.835, 9.364, 4.963], [8.924, 2.432, 9.719], [5.271, 7.09, 9.216], [6.766, 9.859, 9.978], [2.12, 5.936, 2.526], [6.889, 2.856, 2.409], [0.526, 7.529, 7.384], [2.811, 3.172, 1.205], [9.933, 6.724, 3.642], [8.237, 0.379, 7.554], [4.739, 0.728, 8.122], [2.772, 7.945, 0.298], [5.314, 9.15, 6.148], [3.044, 3.198, 8.421], [5.339, 5.038, 1.593], [3.596, 6.398, 7.445], [2.351, 1.858, 3.775], [5.239, 8.054, 1.892], [7.959, 8.276, 4.917], [5.745, 2.918, 4.833], [6.567, 5.242, 6.448], [3.251, 9.175, 3.232], [9.659, 3.687, 1.981], [5.639, 2.605, 9.735], [2.065, 6.653, 5.169], [6.818, 0.573, 3.95], [9.665, 6.284, 9.961], [9.996, 2.236, 6.806], [7.596, 4.757, 0.286], [3.416, 4.056, 5.978]], "Si": [[8.571, 7.631, 3.556], [4.129, 0.084, 6.744], [2.446, 3.841, 9.755], [6.106, 1.952, 3.534], [7.927, 4.355, 6.43], [1.274, 5.879, 3.904]], "Y": [[6.1, 4.995, 3.93], [5.924, 7.245, 7.153], [8.8, 0.352, 5.339], [1.286, 3.82, 6.963], [5.571, 8.625, 3.96], [6.73, 6.862, 0.742], [5.024, 2.911, 7.381], [0.609, 7.972, 0.986], [9.281, 1.124, 1.538]]}}, "run_times": ["a learned potential's quench at 7 K/ps in LAMMPS, 4 melts to a run, 4 runs (398 to 403 atoms): 3,004 to 3,805 s each on 4 vCPUs (AMD EPYC, Intel Xeon).", "a learned potential's quench of 6 small cells in LAMMPS (78 atoms): 220 s on 4 vCPUs (AMD EPYC).", "r²SCAN relaxation, 6 runs (78 atoms): 13 to 44 s each on 16 vCPUs (AMD EPYC).", "r²SCAN single point, 6 runs (78 atoms): 5 to 11 s each on 16 vCPUs (AMD EPYC).", "HSE06 single point, 6 runs (78 atoms): 15 to 39 s each on 16 vCPUs (AMD EPYC, Intel Xeon)."]}